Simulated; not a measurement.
{"series": "Adsorption of SiH2Cl2 on GaN(10-10)", "what_changes": "how the surface is ended", "about": "These values are gathered from the members' own records, and the series may have further members that aren't given here. A pair of members is compared in the methods that have both. The methods disagree on it if two put it in opposite orders, each by more than any stated margin, and it's otherwise too close to tell if one is within that margin. Signs are counted likewise. A percentage is null where the mean size is within the margin. Agreement between methods doesn't show that they're right.", "quantities": [{"quantity": "adsorption energy, in eV", "methods_and_checks": ["Plane-wave PAW DFT, with one adsorbate in a periodic slab's cell. A learned potential proposed the poses, r²SCAN+rVV10 relaxed the best, and the other functionals took its lowest structure, which they relaxed again on metals and left as it was elsewhere, so another form may be lower in them. Each value is for the lowest structure found in which the adsorbate stays whole, counted from the clean slab and the free adsorbate, and is negative for binding. A member that reacted in every start, or in effect in its lowest structure, is missing. Reactions weren't searched for and no barrier was calculated, so a member with no remark on a lower product may be only metastable too. Members can also differ in their cell, as each one's coverage shows, and unlike surfaces in their slab's thickness and in how fully they're ended."], "members": [{"member": "bare GaN(10-10)", "note": "1.0 per nm²; Cl partly bonded to the surface's Ga at 2.75 Å; the search also met a lower product of a reaction, at -3.29 eV in r²SCAN+rVV10; its class is unchecked against measurements", "r²SCAN+rVV10": -0.75, "rev-vdW-DF2": -0.61, "RPBE-D3": -0.56, "HSE06-D3": -0.86, "ωB97M-V": -0.8}, {"member": "GaN(10-10), with one F on each top Ga and one H on each top N", "note": "1.0 per nm²; no bond to the surface; the search also met a lower product of a reaction, at -1.36 eV in r²SCAN+rVV10; its class is unchecked against measurements", "r²SCAN+rVV10": -0.54, "rev-vdW-DF2": -0.44, "RPBE-D3": -0.47, "HSE06-D3": -0.58, "ωB97M-V": -0.58}, {"member": "GaN(10-10), with one NH₂ on each top Ga and one H on each top N", "note": "1.0 per nm²; Si bonded to the surface's N at 1.95 Å, hydrogen-bonded; its class is unchecked against measurements", "r²SCAN+rVV10": -1.24, "rev-vdW-DF2": -1.06, "RPBE-D3": -1.07, "HSE06-D3": -1.45, "ωB97M-V": -1.2}, {"member": "GaN(10-10), with one OH on each top Ga and one H on each top N", "note": "1.0 per nm²; Si bonded to the surface's O at 1.70 Å, hydrogen-bonded; the search also met a lower product of a reaction, at -1.50 eV in r²SCAN+rVV10; its class is unchecked against measurements", "r²SCAN+rVV10": -0.85, "rev-vdW-DF2": -0.66, "RPBE-D3": -0.52, "HSE06-D3": -0.92, "ωB97M-V": -0.82}], "agreement": {"margin": 0.05, "all methods": {"on_each_member's_sign": {"agree": 4, "disagree": 0}, "on_each_pair's_order": {"agree": 4, "disagree": 0, "too_close_to_tell": 2}}, "rev-vdW-DF2 against r²SCAN+rVV10": {"on_each_member's_sign": {"agree": 4, "disagree": 0}, "on_each_pair's_order": {"agree": 5, "disagree": 0, "too_close_to_tell": 1}, "mean_difference": 0.152, "mean_absolute_difference_as_percent_of_the_mean_size": 18.0, "mean_absolute_difference_in_changes_between_members_as_percent_of_their_mean_size": 14.1}, "RPBE-D3 against r²SCAN+rVV10": {"on_each_member's_sign": {"agree": 4, "disagree": 0}, "on_each_pair's_order": {"agree": 4, "disagree": 0, "too_close_to_tell": 2}, "mean_difference": 0.19, "mean_absolute_difference_as_percent_of_the_mean_size": 22.5, "mean_absolute_difference_in_changes_between_members_as_percent_of_their_mean_size": 36.4}, "HSE06-D3 against r²SCAN+rVV10": {"on_each_member's_sign": {"agree": 4, "disagree": 0}, "on_each_pair's_order": {"agree": 6, "disagree": 0}, "mean_difference": -0.107, "mean_absolute_difference_as_percent_of_the_mean_size": 12.7, "mean_absolute_difference_in_changes_between_members_as_percent_of_their_mean_size": 25.0}, "ωB97M-V against r²SCAN+rVV10": {"on_each_member's_sign": {"agree": 4, "disagree": 0}, "on_each_pair's_order": {"agree": 5, "disagree": 0, "too_close_to_tell": 1}, "mean_difference": -0.005, "mean_absolute_difference_as_percent_of_the_mean_size": 4.7, "mean_absolute_difference_in_changes_between_members_as_percent_of_their_mean_size": 15.5}}}]}